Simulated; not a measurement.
{"title": "Se (adatom) + Ge (top layer) → Se (top layer) + Ge (adatom), on Ge(001)-2×1", "sort": "incorporation of an adatom", "process": "epitaxy on Ge from the vapour, or its doping, pretreatment or contamination", "equation": "Se (adatom) + Ge (top layer) → Se (top layer) + Ge (adatom)", "surface": "Ge(001)-2×1: rows of dimers, eight to a cell. It is clean.", "series": [{"series": "incorporation of an adatom, as the dopant changes (crystal: Ge; face: (001)-2×1; cover: none)", "what_changes": "the dopant", "here": "Se"}, {"series": "incorporation of an adatom, as the crystal changes (dopant: Se; face: (001)-2×1; cover: none)", "what_changes": "the crystal", "here": "Ge"}], "method": {"slab": "The slab has 7 atomic layers, and was built at the bulk's r²SCAN+rVV10 lattice constants. Its lowest two layers are held, as is the underside's ending of H. The top's reconstruction and cover were chosen, and weren't tested against others. For this record DFT relaxed all but the 64 held atoms of the slab's 145 (Ge₁₁₂H₃₂Se), in a periodic cell of 16.00 by 16.00 Å at 90° (2.56 nm²) that is 25 Å high.", "dft": "Plane-wave PAW DFT in our DFT code, with a cutoff of 510 eV (around which the plane waves fade out), the single k-point (0.25, 0.25), Gaussian smearing of 0.02 eV and a dipole correction. Structures were converged on r²SCAN+rVV10's own forces, to 0.03 eV/Å unless a doubt says otherwise, by our optimiser, in which a learned potential only chooses the next point. Each energy is then a single point with a search for lower electronic states, magnetic ones included. The values in HSE06-D3(BJ), rev-vdW-DF2 and RPBE are such single points on r²SCAN+rVV10's structures, and not those methods' own minima or saddles. RPBE has no dispersion term, so can put a state that dispersion binds, as it does a large adsorbed molecule, far too high.", "search": "Where a state's sites or forms were searched, that was done with the potential PET-MAD (PET-MAD-S 1.6, learned from r²SCAN without spin), with D3(BJ) added. DFT relaxed the lowest few, and its lowest is given, passing over any that were seen to have split or swapped atoms. A lower form may exist."}, "known_errors": ["This sort of energy hasn't been checked against measurements.", "On our structures, mostly of non-metals, VASP's single points repeated 133 of r²SCAN+rVV10's barriers to 0.008 eV on average (1% of their mean size), and 159 reaction energies to 0.012 eV (1%). A finer k-mesh moved such values by under 0.01 eV on average (under 1%), and by 0.17 eV at most.", "Energies are electronic ones, extrapolated to no smearing, with no zero-point, thermal or entropy terms and no spin–orbit coupling. They hold for this slab and coverage, and the slab's size wasn't varied for this case."], "values": [{"quantity": "incorporation energy", "definition": "The change in energy as an adatom of Se and one Ge atom of the top layer swap roles, which is negative where that is favoured. Each adatom is in the lowest place that was found near the site, other than those in which it enters the lattice, which can be lower. No path between the two was calculated.", "eV": {"r²SCAN+rVV10": 0.0, "HSE06-D3(BJ)": 0.02, "rev-vdW-DF2": -0.28, "RPBE": -0.19}, "agreement": "The slab's 3 methods with dispersion lie on both sides of zero, and span 0.30 eV."}], "states": {"about": "All of these are r²SCAN+rVV10's, unless a key names another method. An atom's number is its place in the cell, and a bonded neighbour is any atom within about 1.3 times the sum of the covalent radii, which at a saddle can be a mere contact. Bader's charges are left out where their basins were doubtful, and on a slab with covalent bonds between like atoms, where their signs can mislead. Löwdin's are on another scale, and are too positive by the electrons that their orbitals miss, as their mean shows. A slab's gap and edges are those of the whole thin slab at its k-points, surface states and underside included, so they aren't the material's own. Those points omit Γ, so they can overstate even the slab's gap, and serve only to compare states. The dipole is the whole cell's, and is positive where its positive end is on top.", "each": [{"state": "Se as an adatom", "formula": "Ge₁₁₂H₃₂Se", "forms_relaxed_by_dft": 8, "bonded_neighbours_Å": {"Se145": "Ge11 2.38, Ge12 2.43", "Ge11": "Se145 2.38, Ge12 2.44, Ge27 2.44, Ge23 2.44"}, "loewdin_charges_e": {"Se145": -0.19, "Ge11": 0.13, "mean of all atoms": 0.03}, "gap_eV": {"r²SCAN+rVV10": 0.73, "HSE06-D3(BJ)": 1.08}, "band_edges_from_the_vacuum_eV": {"r²SCAN+rVV10": {"highest_filled": -5.22, "lowest_empty": -4.49}, "HSE06-D3(BJ)": {"highest_filled": -5.32, "lowest_empty": -4.24}}, "dipole_e_Å": -0.24, "positions_Å": "Ge11 8.92 8.00 15.10; Ge12 11.36 8.00 15.13; Ge23 8.07 5.95 14.09; Ge27 8.07 10.05 14.09; Se145 10.06 8.00 17.19"}, {"state": "Se in the top layer, and the Ge atom that it displaced as an adatom nearby", "formula": "Ge₁₁₂H₃₂Se", "forms_relaxed_by_dft": 8, "bonded_neighbours_Å": {"Ge145": "Ge9 2.49, Ge13 2.57, Ge25 2.57", "Se11": "Ge27 2.51, Ge23 2.51, Ge12 2.67"}, "loewdin_charges_e": {"Ge145": 0.06, "Se11": -0.07, "mean of all atoms": 0.03}, "gap_eV": {"r²SCAN+rVV10": 0.64, "HSE06-D3(BJ)": 0.98}, "band_edges_from_the_vacuum_eV": {"r²SCAN+rVV10": {"highest_filled": -5.06, "lowest_empty": -4.41}, "HSE06-D3(BJ)": {"highest_filled": -5.15, "lowest_empty": -4.16}}, "dipole_e_Å": -0.15, "positions_Å": "Ge9 16.89 8.13 15.39; Se11 8.57 8.00 15.34; Ge12 11.21 8.02 15.74; Ge13 16.71 11.87 15.49; Ge23 8.13 5.90 14.04; Ge25 16.05 10.03 13.84; Ge27 8.15 10.10 14.03; Ge145 15.35 9.85 16.30"}]}, "run_times": ["relaxations with the learned potential PET-MAD and D3(BJ), 2 runs (145 atoms): 281 to 310 s each on 8 vCPUs (AMD EPYC, Intel Xeon).", "r²SCAN+rVV10 relaxation in our DFT code, with the learned potential PET-MAD choosing the steps, 16 runs (145 atoms): 151 to 772 s each on 16 vCPUs (AMD EPYC, Intel Xeon).", "r²SCAN+rVV10 single point in our DFT code, with a search for lower electronic states, 16 runs (145 atoms): 295 to 1,199 s each on 16 vCPUs (AMD EPYC, Intel Xeon).", "rev-vdW-DF2 single point in our DFT code, with a search for lower electronic states, 2 runs (145 atoms): 214 to 658 s each on 16 vCPUs (AMD EPYC, Intel Xeon).", "RPBE single point in our DFT code, with a search for lower electronic states, 2 runs (145 atoms): 158 to 390 s each on 16 vCPUs (AMD EPYC, Intel Xeon).", "HSE06-D3(BJ) single point in our DFT code, with a search for lower electronic states, 2 runs (145 atoms): 39 s each on one H100."]}